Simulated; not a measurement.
{"formula": "ZnZrO3", "space_group": "R-3c", "property": "Bader charges", "method": {"name": "r²SCAN, with Bader's analysis of the density", "program": "our DFT code", "known_error": "In our tests on over 100 crystals, our DFT code's and VASP's mean charges of an element differed by 0.01 e in the median, and by about 0.3 e at most, in perchlorates, where our DFT code's match a calculation with all the electrons."}, "notes": ["A Bader charge is not an oxidation state: in a salt it's usually smaller, and in an alloy it also counts how the atoms share the space.", "Our own script averages the atoms' charges, and gives any maximum of the density on a bond between two like atoms of a non-metal or metalloid to those atoms.", "The remaining notes are on the crystal's structure and ground state.", "The gap in r²SCAN is typically 20 to 30% too narrow, by our tests."], "values": {"mean_charges_e": {"Zn": 1.31, "Zr": 2.71, "O": -1.34}, "mean_basin_volumes_Å3": {"Zn": 10.6, "Zr": 10.0, "O": 13.2}}, "structure": {"cell": {"a": 5.346, "c": 14.573}, "sites": [["Zn", "6a", 0, 0, 0.25], ["Zr", "6b", 0, 0, 0], ["O", "18e", 0.3575, 0, 0.25]], "relaxed_in": "r²SCAN", "starting_structure": "a guess, made by putting other elements into a known structure and scaling its cell"}, "ground_state": {"method": "r²SCAN", "program": "our DFT code", "energy_above_hull_meV_per_atom": 98, "magnetic_order": "none"}, "run_times": {"this_property": ["Our DFT code, r²SCAN single point with Bader charges (10 atoms, 7×7×7 k-mesh): 10 s on 4 vCPUs (AMD EPYC)."]}}